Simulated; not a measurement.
{"material": "Pnma GaO₂H(100) on Ia-3 Gd₂O₃(110)", "family": "junctions of semiconductors and insulators", "design": {"substrate": "Gd2O3", "film": "GaO2H", "fit": 1}, "method": "One abrupt interface between two stoichiometric slabs in vacuum, at 0 K, with the film strained to the substrate. Indices are on the axes of each space group's standard setting. Each crystal was relaxed beforehand in r²SCAN+rVV10 in VASP. The learned potential PET-MAD ranked its faces and endings, and with D3 chose the arrangement, and but for magnetic metals and some other magnets set the film's thinning and inner displacements and each slab's far face, which DFT holds as they are. r²SCAN+rVV10 in our DFT code (PAW, 480 eV, dipole correction) relaxed up to 6 Å on each side of the interface, and the same atoms of each slab alone, for up to three pairs of endings. The values are those of the pair with the highest work of separation less the cost of its two cuts, which is the potential's less what the bare slabs gain in DFT. Band edges are those of the unstrained bulk crystals in HSE06, plus any spin–orbit shift from r²SCAN in VASP, lined up by the atoms' potentials in each slab's middle, and followed to the interface along any field there.", "check_against_measurements": {"summary": "The valence offsets were compared with published measurements on 103 pairs, whatever face was measured, and the conduction offsets on 40, many of them derived from measured gaps. They were 0.91 and 0.93 eV off (root mean square). Half of the valence offsets were within 0.38 eV, but 19 missed by over 1 eV, and the worst by 3.9 eV. Sorted afterwards, those with a face that is said to be made neutral by a partly filled plane, or with a warning of a field, did no better than predicting no change, and those with a gap of over 6 eV were about 1.2 eV off. The work and the dipole are unchecked. About a fifth of the library was added after this comparison: most of its magnets, ordered alloys and semimetals, every crystal of over 24 atoms, and those with Pr, Nd or a noble gas.", "properties": {"valence offset": {"bar": "missed, with a mean error in a change of 0.92 eV, against a bar of 0.35 and 1.76 for predicting no change", "least_change_taken_as_resolved": "0.95 eV"}, "conduction offset": {"bar": "missed, with a mean error in a change of 0.70 eV, against a bar of 0.35 and 1.42 for predicting no change", "least_change_taken_as_resolved": "0.95 eV"}}}, "known_limit": "Where our DFT code holds a lanthanide's 4f shell in the core, it uses pslibrary's PAW files with an added f projector. That projector was set by agreement with VASP, so a repeat in VASP isn't wholly independent.", "warnings": ["The 4f electrons of Gd are held in the core, as for a trivalent atom, by pslibrary's PAW files with an added f projector that was set by agreement with VASP.", "Only those faces of Gd₂O₃ that have small cells were tried, so it may have one of lower energy.", "Nothing tests how far the two crystals would react in time, or whether this interface could be grown. Other faces, endings or oxygen contents can give very different values."], "caution": "Some of these results are doubtful; see the notes after them.", "substrate": {"formula": "Gd2O3", "space_group": "Ia-3", "lattice_lengths_A": [10.717, 10.717, 10.717], "face": "(110)", "cells_in_the_ending": 1, "outer_planes_before_relaxing": "Gd₃O₃, GdO₃ at 0.4 Å, GdO₃ at 1.9 Å, Gd₃O₂ at 2.2 Å", "on_the_relaxed_bare_face": "each element's outermost atom lies at a depth of 0.0 Å for O and 0.0 Å for Gd", "hse06_gap_eV": 5.39, "r2scan_rvv10_gap_without_spin_orbit_coupling_eV": 4.34, "spin_orbit_coupling_included": true, "bare_ionisation_energy_eV": 5.69, "bare_electron_affinity_eV": 0.3}, "film": {"formula": "GaO2H", "space_group": "Pnma", "lattice_lengths_A": [9.763, 2.968, 4.479], "face": "(100)", "cells_in_the_ending": 1, "outer_planes_before_relaxing": "O, H at 0.3 Å, Ga at 0.8 Å, O at 1.3 Å", "on_the_relaxed_bare_face": "each element's outermost atom lies at a depth of 0.0 Å for O, 0.1 Å for H and 1.0 Å for Ga", "note": "The lattice lengths are the unstrained crystal's, and the bare levels the strained film's.", "hse06_gap_eV": 5.52, "r2scan_rvv10_gap_without_spin_orbit_coupling_eV": 4.35, "spin_orbit_coupling_included": true, "bare_ionisation_energy_eV": 8.78, "bare_electron_affinity_eV": 3.25}, "fit": "6 cells of GaO₂H(100) on 1 of Gd₂O₃(110), with [012] along [1-1-1], in 81.2 Å² and 292 atoms; the film is strained by +4.2% and −2.3% in the plane and −0.6% along its normal", "values": {"valence_offset_eV": -1.4, "conduction_offset_eV": -1.26, "work_of_separation_J_per_m2": 1.05, "shortest_distance_across_A": 1.02, "interface_dipole_eV": 1.69, "alignment": "staggered (type II), with the lower conduction edge in GaO₂H and the higher valence edge in Gd₂O₃"}, "standard_errors": {}, "definitions": {"valence_offset_eV": "The film's valence edge less the substrate's.", "conduction_offset_eV": "The film's conduction edge less the substrate's.", "work_of_separation_J_per_m2": "The energy to part the interface into two relaxed slabs, with the film still strained.", "shortest_distance_across_A": "The shortest distance between an atom of the substrate and one of the film.", "interface_dipole_eV": "How far joining raises the film's levels against the substrate's, from where a common vacuum level puts them."}, "search": ["the learned potential PET-MAD, with D3's dispersion, relaxed 64 placings of 2 pairs of endings, and has a work of separation of 1.07 J/m² for this one", "Gd₂O₃ ends, before relaxing and in one cell of its face, in Gd₃O₃, GdO₃ at 0.4 Å, GdO₃ at 1.9 Å, Gd₃O₂ at 2.2 Å", "GaO₂H ends, before relaxing and in one cell of its face, in O, H at 0.3 Å, Ga at 0.8 Å, O at 1.3 Å", "the potential has no spin, and was given Y in place of Gd"], "other_endings": ["in the same DFT with Gd₂O₃ ending in GdO₃, Gd₃O₂ at 0.4 Å, O at 0.6 Å, Gd₃O₃ at 2.1 Å, which ranks 0.03 J/m² behind: valence offset −2.64 eV, conduction offset −2.51 eV, dipole +0.24 eV and work of separation 1.02 J/m², with a bare ionisation energy of 5.90 eV for Gd₂O₃ and H–O nearest across (its joined cell's furthest atom, of H, moved 2.77 Å; less sure, for a rearranged joined cell and the start of a reaction or of mixing)"], "bonding": "shortest distance across 1.02 Å (H–O, the film's atom first); contacts within 1.17 times their covalent radii and 0.7 Å of both atoms' shortest: H–O 1.2 per nm² at 1.02 Å, O–Gd 4.9 per nm² at 2.34–2.64 Å", "structure": {"cell_A": [[9.281, 0.0, 0.0], [-3.094, 8.75, 0.0], [0.0, 0.0, 51.2]], "symbols": "O Gd O O Gd Gd O O Gd O Gd O O O Gd Gd O O O Gd O Gd O O Gd Gd O O Gd O Gd O O O Gd Gd O O O Gd O Gd O O Gd Gd O O Gd O Gd O O O Gd Gd O O O Gd O Gd O O Gd Gd O O Gd O Gd O O O Gd Gd O O O Gd O Gd O O Gd Gd O O Gd O Gd O O O Gd Gd O O O Gd O H Ga O O Ga H O O H Ga O O Ga H O O H Ga O O Ga H O O H Ga O O Ga H O O H Ga O O Ga H O O H Ga O O Ga H O O H Ga O O Ga H O O H Ga O O Ga H O O H Ga O O Ga H O O H Ga O O Ga H O O H Ga O O Ga H O O H Ga O O Ga H O O H Ga O O Ga H O O H Ga O O Ga H O O H Ga O O Ga H O O H Ga O O Ga H O O H Ga O O Ga H O O H Ga O O Ga H O O H Ga O O Ga H O O H Ga O O Ga H O O H Ga O O Ga H O O H Ga O O Ga H O O H Ga O O Ga H O O H Ga O O Ga H O", "substrate_atoms": 100, "positions_from_the_learned_potential_A": [[0.88, 4.3, 6.71], [4.34, 0.21, 6.91], [3.85, 2.33, 6.77], [6.72, 5.98, 6.94], [1.56, 2.26, 7.08], [4.66, 6.6, 7.1], [2.48, 7.08, 6.99], [-0.64, 2.02, 7.28], [-1.24, 4.23, 7.24], [2.29, 0.02, 7.31], [1.75, 5.41, 8.4], [5.31, 7.93, 8.62], [5.32, 0.85, 8.69], [4.09, 5.29, 8.68], [4.47, 3.04, 8.78], [-1.75, 7.35, 8.69], [6.68, 3.42, 8.91], [2.13, 3.16, 8.98], [-0.47, 5.47, 8.93], [7.56, 1.28, 9.01], [-0.74, 8.64, 10.33], [4.43, 6.73, 10.45], [2.1, 6.54, 10.41], [-0.47, 2.34, 10.58], [-1.54, 4.38, 10.67], [4.63, 0.0, 10.68], [6.66, 6.42, 10.73], [4.1, 2.22, 10.9], [1.75, 2.04, 10.89], [6.93, 0.08, 10.98], [-1.35, 7.52, 12.27], [6.68, 3.27, 12.34], [4.1, 5.64, 12.35], [-0.49, 5.32, 12.43], [1.74, 5.74, 12.5], [7.93, 1.37, 12.5], [2.08, 3.5, 12.57], [0.86, 7.94, 12.66], [0.86, 0.82, 12.67], [4.45, 3.42, 12.74], [3.95, 8.74, 14.08], [7.54, 4.51, 14.16], [-2.35, 6.8, 14.17], [3.83, 1.87, 14.3], [4.64, 6.56, 14.4], [1.55, 2.19, 14.4], [-0.74, 2.5, 14.49], [2.35, 6.32, 14.62], [1.74, 8.61, 14.63], [5.33, 4.38, 14.72], [7.93, 0.96, 16.05], [2.24, 3.55, 16.13], [-0.86, 5.19, 16.14], [1.01, 0.88, 16.22], [-1.74, 7.38, 16.29], [4.45, 3.01, 16.29], [0.49, 7.81, 16.36], [5.18, 7.49, 16.44], [5.7, 1.11, 16.46], [1.35, 5.61, 16.53], [5.45, 4.3, 17.87], [1.35, 2.32, 17.95], [8.27, 2.14, 17.96], [2.6, 6.7, 18.09], [4.64, 0.0, 18.19], [-1.55, 4.38, 18.19], [3.58, 2.05, 18.28], [-2.08, 6.61, 18.41], [4.83, 6.43, 18.42], [0.74, 4.45, 18.51], [4.85, 3.16, 19.82], [0.45, 7.66, 19.85], [1.0, 1.26, 19.87], [5.71, 0.94, 19.96], [7.93, 1.38, 20.04], [1.76, 5.74, 20.05], [5.18, 7.9, 20.07], [7.07, 3.57, 20.2], [3.95, 5.2, 20.17], [-1.78, 7.81, 20.25], [0.9, 4.35, 21.61], [4.39, 0.1, 21.62], [3.8, 2.34, 21.62], [6.9, 6.26, 21.81], [1.55, 2.2, 21.95], [4.6, 6.6, 21.96], [2.32, 6.89, 21.98], [8.58, 1.95, 22.13], [-1.37, 4.26, 22.2], [-0.89, 8.75, 22.26], [1.78, 5.24, 23.51], [5.34, 8.01, 23.56], [5.31, 0.78, 23.58], [4.05, 5.12, 23.39], [4.43, 3.05, 23.67], [-1.81, 7.4, 23.64], [6.63, 3.26, 23.62], [2.09, 3.09, 23.92], [-0.4, 5.68, 23.86], [7.55, 1.24, 23.88], [1.67, 6.87, 44.49], [0.76, 6.55, 44.33], [-2.22, 7.14, 43.5], [-0.6, 6.07, 43.09], [0.89, 8.24, 41.95], [0.38, 6.42, 41.49], [-2.07, 7.19, 40.95], [-1.18, 7.5, 40.62], [0.98, 6.63, 39.58], [1.87, 6.92, 39.22], [-0.59, 7.71, 38.71], [-1.08, 5.9, 38.19], [0.47, 8.1, 37.15], [1.99, 6.99, 36.63], [-0.71, 7.66, 36.12], [-1.59, 7.37, 35.76], [1.4, 6.79, 34.72], [0.51, 6.5, 34.37], [-2.18, 7.16, 33.86], [-0.65, 6.06, 33.34], [0.9, 8.24, 32.29], [0.4, 6.43, 31.78], [-2.06, 7.23, 31.27], [-1.17, 7.52, 30.91], [1.01, 6.66, 29.89], [1.89, 6.98, 29.56], [-0.59, 7.74, 29.07], [-1.1, 5.92, 28.61], [0.32, 8.06, 27.48], [1.97, 7.07, 26.94], [-0.96, 8.02, 26.41], [-1.81, 7.97, 25.88], [6.82, 5.41, 44.49], [5.91, 5.09, 44.33], [2.93, 5.68, 43.5], [4.55, 4.61, 43.09], [6.05, 6.78, 41.95], [5.54, 4.96, 41.49], [3.08, 5.73, 40.95], [3.97, 6.04, 40.62], [6.14, 5.17, 39.58], [7.03, 5.46, 39.22], [4.57, 6.26, 38.71], [4.07, 4.44, 38.19], [5.62, 6.64, 37.15], [7.15, 5.54, 36.63], [4.45, 6.2, 36.12], [3.56, 5.91, 35.76], [6.56, 5.33, 34.72], [5.67, 5.04, 34.37], [2.98, 5.71, 33.86], [4.51, 4.6, 33.34], [6.06, 6.79, 32.29], [5.56, 4.97, 31.78], [3.1, 5.77, 31.27], [3.98, 6.06, 30.91], [6.13, 5.18, 29.87], [7.04, 5.5, 29.6], [4.56, 6.26, 28.99], [4.1, 4.46, 28.46], [5.66, 6.61, 27.39], [7.1, 5.45, 27.17], [3.75, 5.85, 25.15], [2.97, 5.71, 25.73], [3.73, 1.04, 44.49], [2.82, 0.72, 44.33], [-0.16, 1.31, 43.5], [1.46, 0.24, 43.09], [2.95, 2.4, 41.95], [2.44, 0.58, 41.49], [-0.01, 1.35, 40.95], [0.88, 1.67, 40.62], [3.04, 0.8, 39.58], [3.93, 1.09, 39.22], [1.47, 1.88, 38.71], [0.98, 0.07, 38.19], [2.53, 2.27, 37.15], [4.05, 1.16, 36.63], [1.35, 1.83, 36.12], [0.47, 1.54, 35.76], [3.46, 0.96, 34.72], [2.58, 0.66, 34.37], [-0.11, 1.33, 33.86], [1.41, 0.23, 33.34], [2.96, 2.41, 32.29], [2.47, 0.6, 31.78], [0.0, 1.39, 31.27], [0.89, 1.68, 30.91], [3.06, 0.82, 29.88], [3.96, 1.1, 29.55], [1.51, 1.92, 28.99], [0.97, 0.11, 28.57], [2.53, 2.24, 27.4], [4.09, 1.1, 26.97], [0.62, 2.47, 25.04], [-0.18, 2.01, 25.42], [5.79, 8.33, 44.49], [4.88, 8.01, 44.33], [1.9, 8.6, 43.5], [3.52, 7.53, 43.09], [8.11, 0.95, 41.95], [4.51, 7.88, 41.49], [2.05, 8.64, 40.95], [6.04, 0.21, 40.62], [5.11, 8.09, 39.58], [5.99, 8.38, 39.22], [6.63, 0.42, 38.71], [3.04, 7.36, 38.19], [7.68, 0.81, 37.15], [6.12, 8.45, 36.63], [6.51, 0.37, 36.12], [5.62, 0.08, 35.76], [5.53, 8.25, 34.72], [4.64, 7.95, 34.37], [1.95, 8.62, 33.86], [3.48, 7.52, 33.34], [8.12, 0.95, 32.29], [4.53, 7.89, 31.78], [2.06, 8.68, 31.27], [6.05, 0.23, 30.91], [5.11, 8.1, 29.85], [6.02, 8.43, 29.56], [6.7, 0.45, 28.94], [3.11, 7.4, 28.43], [7.8, 0.87, 27.34], [6.11, 8.44, 27.09], [5.18, 0.28, 24.47], [2.08, 8.68, 25.92], [2.7, 3.96, 44.49], [1.79, 3.63, 44.33], [-1.19, 4.22, 43.5], [0.43, 3.15, 43.09], [1.92, 5.32, 41.95], [1.41, 3.5, 41.49], [-1.04, 4.27, 40.95], [-0.15, 4.59, 40.62], [2.01, 3.72, 39.58], [2.9, 4.01, 39.22], [0.44, 4.8, 38.71], [-0.05, 2.99, 38.19], [1.5, 5.18, 37.15], [3.02, 4.08, 36.63], [0.32, 4.75, 36.12], [-0.56, 4.45, 35.76], [2.43, 3.87, 34.72], [1.54, 3.58, 34.37], [-1.15, 4.25, 33.86], [0.38, 3.14, 33.34], [1.93, 5.33, 32.29], [1.43, 3.52, 31.78], [-1.03, 4.31, 31.27], [-0.14, 4.6, 30.91], [2.04, 3.72, 29.87], [2.92, 4.05, 29.54], [0.48, 4.84, 29.01], [-0.01, 3.04, 28.46], [1.54, 5.24, 27.53], [2.98, 4.08, 26.98], [-0.72, 5.04, 25.09], [-0.99, 4.65, 26.03], [7.85, 2.5, 44.49], [6.95, 2.17, 44.33], [3.97, 2.76, 43.5], [5.59, 1.69, 43.09], [7.08, 3.86, 41.95], [6.57, 2.04, 41.49], [4.11, 2.81, 40.95], [5.01, 3.13, 40.62], [7.17, 2.26, 39.58], [8.06, 2.55, 39.22], [5.6, 3.34, 38.71], [5.1, 1.53, 38.19], [6.65, 3.73, 37.15], [8.18, 2.62, 36.63], [5.48, 3.29, 36.12], [4.59, 3.0, 35.76], [7.59, 2.41, 34.72], [6.7, 2.12, 34.37], [4.01, 2.79, 33.86], [5.54, 1.69, 33.34], [7.09, 3.87, 32.29], [6.59, 2.06, 31.78], [4.13, 2.85, 31.27], [5.01, 3.14, 30.91], [7.2, 2.25, 29.85], [8.07, 2.59, 29.51], [5.58, 3.31, 29.04], [5.13, 1.5, 28.5], [6.6, 3.64, 27.47], [8.26, 2.81, 26.9], [5.32, 3.25, 26.38], [4.44, 2.97, 26.01]], "relaxed_positions_A": [[0.88, 4.3, 6.71], [4.34, 0.21, 6.91], [3.85, 2.33, 6.77], [6.72, 5.98, 6.94], [1.56, 2.26, 7.08], [4.66, 6.6, 7.1], [2.48, 7.08, 6.99], [-0.64, 2.02, 7.28], [-1.24, 4.23, 7.24], [2.29, 0.02, 7.31], [1.75, 5.41, 8.4], [5.31, 7.93, 8.62], [5.32, 0.85, 8.69], [4.09, 5.29, 8.68], [4.47, 3.04, 8.78], [-1.75, 7.35, 8.69], [6.68, 3.42, 8.91], [2.13, 3.16, 8.98], [-0.47, 5.47, 8.93], [7.56, 1.28, 9.01], [-0.74, 8.64, 10.33], [4.43, 6.73, 10.45], [2.1, 6.54, 10.41], [-0.47, 2.34, 10.58], [-1.54, 4.38, 10.67], [4.63, 0.0, 10.68], [6.66, 6.42, 10.73], [4.1, 2.22, 10.9], [1.75, 2.04, 10.89], [6.93, 0.08, 10.98], [-1.35, 7.52, 12.27], [6.68, 3.27, 12.34], [4.1, 5.64, 12.35], [-0.49, 5.32, 12.43], [1.74, 5.74, 12.5], [7.93, 1.37, 12.5], [2.08, 3.5, 12.57], [0.86, 7.94, 12.66], [0.86, 0.82, 12.67], [4.45, 3.42, 12.74], [3.95, 8.74, 14.08], [7.54, 4.51, 14.16], [-2.35, 6.8, 14.17], [3.83, 1.87, 14.3], [4.64, 6.56, 14.4], [1.55, 2.19, 14.4], [-0.74, 2.5, 14.49], [2.35, 6.32, 14.62], [1.74, 8.61, 14.63], [5.33, 4.38, 14.72], [7.93, 0.96, 16.05], [2.24, 3.55, 16.13], [-0.86, 5.19, 16.14], [1.01, 0.88, 16.22], [-1.74, 7.38, 16.29], [4.45, 3.01, 16.29], [0.49, 7.81, 16.36], [5.18, 7.49, 16.44], [5.7, 1.11, 16.46], [1.35, 5.61, 16.53], [5.45, 4.3, 17.87], [1.35, 2.32, 17.95], [8.27, 2.14, 17.96], [2.6, 6.7, 18.09], [4.64, 0.0, 18.19], [-1.55, 4.38, 18.19], [3.58, 2.05, 18.28], [-2.08, 6.61, 18.41], [4.83, 6.43, 18.42], [0.74, 4.45, 18.51], [4.84, 3.16, 19.85], [0.47, 7.64, 19.91], [1.01, 1.27, 19.94], [5.7, 0.94, 20.01], [7.93, 1.38, 20.08], [1.75, 5.73, 20.08], [5.18, 7.9, 20.12], [7.06, 3.58, 20.25], [3.94, 5.21, 20.23], [-1.78, 7.8, 20.29], [0.89, 4.36, 21.71], [4.41, 0.1, 21.68], [3.81, 2.37, 21.71], [6.9, 6.27, 21.89], [1.54, 2.19, 22.03], [4.59, 6.61, 22.02], [2.31, 6.88, 22.06], [8.54, 1.93, 22.23], [-1.39, 4.25, 22.28], [-0.87, 8.74, 22.33], [1.76, 5.26, 23.61], [5.35, 8.0, 23.66], [5.31, 0.75, 23.69], [4.06, 5.14, 23.54], [4.42, 3.04, 23.79], [-1.8, 7.42, 23.76], [6.63, 3.28, 23.77], [2.06, 3.07, 24.06], [-0.44, 5.65, 23.99], [7.54, 1.24, 24.05], [1.69, 6.89, 44.64], [0.78, 6.57, 44.48], [-2.2, 7.16, 43.65], [-0.58, 6.09, 43.24], [0.91, 8.26, 42.1], [0.4, 6.44, 41.64], [-2.05, 7.21, 41.09], [-1.16, 7.52, 40.76], [1.0, 6.65, 39.73], [1.89, 6.94, 39.36], [-0.57, 7.74, 38.86], [-1.06, 5.93, 38.34], [0.48, 8.12, 37.3], [2.01, 7.02, 36.77], [-0.69, 7.68, 36.27], [-1.57, 7.39, 35.91], [1.42, 6.81, 34.87], [0.53, 6.52, 34.51], [-2.16, 7.19, 34.01], [-0.63, 6.08, 33.49], [0.92, 8.27, 32.44], [0.42, 6.45, 31.93], [-2.04, 7.25, 31.42], [-1.15, 7.54, 31.06], [1.03, 6.69, 30.05], [1.91, 7.01, 29.73], [-0.56, 7.77, 29.21], [-1.07, 5.94, 28.75], [0.37, 8.09, 27.64], [2.02, 7.09, 27.08], [-0.94, 8.03, 26.56], [-1.8, 7.96, 26.05], [6.84, 5.44, 44.64], [5.93, 5.11, 44.48], [2.95, 5.7, 43.65], [4.57, 4.63, 43.24], [6.07, 6.8, 42.1], [5.56, 4.98, 41.64], [3.1, 5.75, 41.09], [3.99, 6.07, 40.76], [6.16, 5.2, 39.73], [7.05, 5.49, 39.36], [4.59, 6.28, 38.86], [4.09, 4.47, 38.34], [5.64, 6.66, 37.3], [7.17, 5.56, 36.77], [4.47, 6.23, 36.27], [3.58, 5.93, 35.91], [6.58, 5.35, 34.87], [5.69, 5.06, 34.51], [3.0, 5.73, 34.01], [4.53, 4.62, 33.49], [6.07, 6.81, 32.44], [5.58, 5.0, 31.93], [3.11, 5.79, 31.42], [4.0, 6.08, 31.06], [6.15, 5.2, 30.03], [7.06, 5.53, 29.76], [4.59, 6.28, 29.13], [4.13, 4.48, 28.62], [5.7, 6.64, 27.56], [7.14, 5.48, 27.3], [3.76, 5.77, 25.23], [3.03, 5.68, 25.89], [3.75, 1.06, 44.64], [2.84, 0.74, 44.48], [-0.14, 1.33, 43.65], [1.48, 0.26, 43.24], [2.97, 2.43, 42.1], [2.46, 0.61, 41.64], [0.01, 1.37, 41.09], [0.9, 1.69, 40.76], [3.06, 0.82, 39.73], [3.95, 1.11, 39.36], [1.49, 1.9, 38.86], [1.0, 0.09, 38.34], [2.55, 2.29, 37.3], [4.07, 1.18, 36.77], [1.37, 1.85, 36.27], [0.49, 1.56, 35.91], [3.48, 0.98, 34.87], [2.59, 0.69, 34.51], [-0.1, 1.35, 34.01], [1.43, 0.25, 33.49], [2.98, 2.43, 32.44], [2.48, 0.62, 31.93], [0.02, 1.41, 31.42], [0.91, 1.71, 31.06], [3.08, 0.85, 30.04], [3.99, 1.12, 29.72], [1.53, 1.95, 29.13], [1.0, 0.14, 28.73], [2.56, 2.27, 27.57], [4.13, 1.12, 27.12], [0.66, 2.47, 25.17], [-0.14, 2.02, 25.57], [5.81, 8.35, 44.64], [4.9, 8.03, 44.48], [1.92, 8.62, 43.65], [3.54, 7.55, 43.24], [8.13, 0.97, 42.1], [4.53, 7.9, 41.64], [2.07, 8.67, 41.09], [6.06, 0.23, 40.76], [5.13, 8.11, 39.73], [6.01, 8.4, 39.36], [6.65, 0.44, 38.86], [3.06, 7.38, 38.34], [7.7, 0.83, 37.3], [6.13, 8.48, 36.77], [6.53, 0.39, 36.27], [5.64, 0.1, 35.91], [5.54, 8.27, 34.87], [4.66, 7.98, 34.51], [1.97, 8.64, 34.01], [3.5, 7.54, 33.49], [8.14, 0.97, 32.44], [4.55, 7.91, 31.93], [2.08, 8.71, 31.42], [6.07, 0.25, 31.06], [5.14, 8.12, 30.01], [6.05, 8.46, 29.73], [6.73, 0.48, 29.08], [3.14, 7.43, 28.58], [7.84, 0.9, 27.51], [6.14, 8.47, 27.24], [5.19, 0.27, 24.58], [2.14, 8.69, 26.07], [2.72, 3.98, 44.64], [1.81, 3.65, 44.48], [-1.17, 4.24, 43.65], [0.45, 3.18, 43.24], [1.94, 5.34, 42.1], [1.43, 3.52, 41.64], [-1.02, 4.29, 41.09], [-0.13, 4.61, 40.76], [2.03, 3.74, 39.73], [2.92, 4.03, 39.36], [0.46, 4.82, 38.86], [-0.03, 3.01, 38.34], [1.52, 5.21, 37.3], [3.04, 4.1, 36.77], [0.34, 4.77, 36.27], [-0.54, 4.48, 35.91], [2.45, 3.89, 34.87], [1.56, 3.6, 34.51], [-1.13, 4.27, 34.01], [0.4, 3.17, 33.49], [1.95, 5.35, 32.44], [1.45, 3.54, 31.93], [-1.01, 4.33, 31.42], [-0.12, 4.62, 31.06], [2.06, 3.74, 30.03], [2.94, 4.07, 29.71], [0.5, 4.88, 29.16], [0.01, 3.08, 28.61], [1.58, 5.28, 27.7], [3.01, 4.1, 27.13], [-0.72, 5.04, 25.21], [-0.93, 4.68, 26.19], [7.87, 2.52, 44.64], [6.96, 2.2, 44.48], [3.98, 2.79, 43.65], [5.61, 1.72, 43.24], [7.1, 3.88, 42.1], [6.59, 2.06, 41.64], [4.13, 2.83, 41.09], [5.03, 3.15, 40.76], [7.19, 2.28, 39.73], [8.08, 2.57, 39.36], [5.62, 3.36, 38.86], [5.12, 1.55, 38.34], [6.67, 3.75, 37.3], [8.2, 2.64, 36.77], [5.5, 3.31, 36.27], [4.61, 3.02, 35.91], [7.61, 2.44, 34.87], [6.72, 2.14, 34.51], [4.03, 2.81, 34.01], [5.56, 1.71, 33.49], [7.11, 3.89, 32.44], [6.61, 2.08, 31.93], [4.15, 2.87, 31.42], [5.03, 3.16, 31.06], [7.22, 2.27, 30.01], [8.09, 2.62, 29.67], [5.61, 3.33, 29.18], [5.16, 1.52, 28.65], [6.63, 3.67, 27.62], [8.3, 2.85, 27.04], [5.36, 3.25, 26.52], [4.48, 2.95, 26.17]], "largest_force_eV_per_A": 0.052}, "notes_on_the_results": {"warnings": ["The joined cell has rearranged, moving an atom of H in GaO₂H by 2.4 Å, and another search could end elsewhere.", "The crystals have begun to react or mix, and the values include that. These atoms have lost at least half of their shortest bonds to their own crystal, and are bonded to the other: 1 H of GaO₂H (from O to O)."]}, "run_times": ["structure search with the learned potential PET-MAD and D3 (292 atoms): 1,847 s on 16 vCPUs (AMD EPYC).", "r²SCAN+rVV10 potentials and edges of a bulk crystal in our DFT code (40 atoms): 15 s on 16 vCPUs (AMD EPYC).", "HSE06 band edges of a bulk crystal in our DFT code (40 atoms): 206 s on 60 vCPUs (AMD EPYC).", "r²SCAN+rVV10 potentials and edges of a bulk crystal in our DFT code (16 atoms): 7 s on 16 vCPUs (Intel Xeon).", "HSE06 band edges of a bulk crystal in our DFT code (16 atoms): 7 s on 16 vCPUs (AMD EPYC).", "r²SCAN+rVV10 relaxation of a slab in our DFT code, 6 runs (100 to 292 atoms): 167 to 4,351 s each on 16 vCPUs (AMD EPYC).", "r²SCAN+rVV10 single point of a slab in our DFT code, 2 runs (292 atoms): 657 to 1,297 s each on 60 vCPUs (AMD EPYC).", "r²SCAN+rVV10 single point of a slab in our DFT code, 2 runs (100 atoms): 234 to 347 s each on 16 vCPUs (AMD EPYC).", "r²SCAN+rVV10 relaxation of a slab in our DFT code (192 atoms): 261 s on 16 vCPUs (AMD EPYC).", "r²SCAN+rVV10 single point of a slab in our DFT code (192 atoms): 221 s on 16 vCPUs (AMD EPYC)."]}